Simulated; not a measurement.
{"property": "segregation of a dopant, solute or vacancy to a planar fault", "host": "SiC", "host_structure": "zinc-blende", "fault": "antiphase boundary on (1 1 0)", "guest": "Ge on a site of Si, neutral", "series": ["Guests on sites of Si at the antiphase boundary on (1 1 0) in zinc-blende SiC"], "definition": "A segregation energy is that of the cell with the guest at a site, less that with it at the reference, 8.5 Å from the fault's middle. A negative one means that the fault binds the guest. The two elements change places across the boundary, so that as built like atoms bond, as many of each. As the clean fault relaxed, its two sides moved 0.4 Å sideways from the ideal structure's. The record is for this charge alone, which needn't be the stable one.", "method": "r²SCAN, with plane waves and PAW, in a fixed periodic cell of 352 sites, in which the faults lie 17 Å apart and the guest 10.7 Å from its images. The learned potential PET-MAD, which knows no charge, relaxed 23 starts, with the guest or its neighbours pushed off each site. r²SCAN relaxed every atom, from each ideal site, shaken and without symmetry. The plane waves faded out smoothly about a cutoff of 390 eV, with Gaussian smearing of 0.01 eV, and energies are taken to zero width. The k-mesh was 2×2×1, shifted off Γ. The DFT code's search for lower electronic states ran on each final structure, and included magnetic ones. HSE06 and PBEsol repeated the main sites as single points on r²SCAN's structures, at 390 and 390 eV. The structures were scaled by 1.000 for PBEsol, which brings the pure host to that functional's own volume. There is no spin–orbit coupling, and no vibration or temperature. Neighbours are listed out to 2.30 Å, or to 1.22 times the nearest one's distance if that is more.", "known_errors": "No segregation energy has been checked against a measurement. Wider or longer cells moved ten guests' energies by 0.003 eV (3%) on average, and at most by 0.019. A search with about three times the starts, and harder shakes, changed one of 32 cases drawn at random by over 0.01 eV: an interstitial H, by 0.08. None of those guests had a lone pair.", "doubts": ["Some of these results are doubtful; see the notes after them."], "segregation_energy_on_the_site_nearest_the_fault's_middle_eV": {"r2SCAN": -0.332, "HSE06": -0.303, "PBEsol": -0.328}, "agreement": "The methods agree on the sign. They span 0.029, or 9% of their mean size.", "sites": [{"height_ang": -0.87, "segregation_energy_eV": {"r2SCAN": -0.332, "HSE06": -0.303, "PBEsol": -0.328}, "r2SCAN": {"without_the_guest": {"neighbours_ang": "1 C at 1.869, 2 C at 1.894, 1 Si at 2.290"}, "neighbours_ang": "1 C at 1.943, 2 C at 1.968, 1 Si at 2.302", "move_off_the_site_ang": 0.03, "gap_on_a_mesh_that_misses_the_band_edges_eV": 1.36}}, {"height_ang": -2.32, "segregation_energy_eV": {"r2SCAN": -0.076, "HSE06": -0.074, "PBEsol": -0.07}, "r2SCAN": {"without_the_guest": {"neighbours_ang": "2 C at 1.884, 1 C at 1.900, 1 C at 1.925"}, "neighbours_ang": "2 C at 1.957, 1 C at 1.972, 1 C at 2.000", "move_off_the_site_ang": 0.01, "gap_on_a_mesh_that_misses_the_band_edges_eV": 1.36}}, {"height_ang": -3.91, "segregation_energy_eV": {"r2SCAN": 0.063}, "r2SCAN": {"without_the_guest": {"neighbours_ang": "1 C at 1.866, 1 C at 1.881, 2 C at 1.886"}, "neighbours_ang": "1 C at 1.939, 1 C at 1.949, 2 C at 1.954", "move_off_the_site_ang": 0.0, "gap_on_a_mesh_that_misses_the_band_edges_eV": 1.37}}, {"height_ang": -5.43, "segregation_energy_eV": {"r2SCAN": -0.015}, "r2SCAN": {"without_the_guest": {"neighbours_ang": "2 C at 1.886, 1 C at 1.891, 1 C at 1.899"}, "neighbours_ang": "2 C at 1.955, 1 C at 1.961, 1 C at 1.969", "move_off_the_site_ang": 0.0, "gap_on_a_mesh_that_misses_the_band_edges_eV": 1.37}}, {"height_ang": -6.98, "segregation_energy_eV": {"r2SCAN": 0.028}, "r2SCAN": {"without_the_guest": {"neighbours_ang": "2 C at 1.882, 2 C at 1.887"}, "neighbours_ang": "4 C at 1.954", "move_off_the_site_ang": 0.0, "gap_on_a_mesh_that_misses_the_band_edges_eV": 1.37}}, {"height_ang": 8.52, "role": "the reference", "stands_at_eV": 0.0, "r2SCAN": {"without_the_guest": {"neighbours_ang": "4 C at 1.888"}, "neighbours_ang": "2 C at 1.955, 2 C at 1.960", "move_off_the_site_ang": 0.0, "gap_on_a_mesh_that_misses_the_band_edges_eV": 1.38}}], "relaxation_volume_at_the_reference_from_the_cell's_pressure_r2SCAN_ang3": 3.0, "clean_fault_r2SCAN": {"energy_mJ_per_m2": 2265, "expansion_along_the_normal_ang": 0.091, "volume_for_each_site_ang3": 10.39}, "perfect_crystal_r2SCAN": {"space_group": "F-43m (216)", "unstrained_cell_to_which_the_indices_refer": {"a_ang": 4.356, "b_ang": 4.356, "c_ang": 4.356, "alpha": 90.0, "beta": 90.0, "gamma": 90.0}, "bulk_modulus_at_fixed_shape_and_sites_GPa": 227, "unstrained_gap_eV": 1.72}, "structures_r2SCAN": {"about": "The atoms are those nearest the guest, in Å from it, with z along the fault's normal.", "cell_ang": [[6.161, -8.713, 0.0], [6.161, 8.713, 0.0], [0.0, 0.0, 34.066]], "at_a_height_of_-0.87_ang": ["Ge 0.000 0.000 0.000", "C 0.000 -1.102 -1.601", "C -1.588 1.156 0.119", "C 1.588 1.156 0.119", "Si 0.000 -1.485 1.759", "C -1.548 1.818 1.603", "C 1.547 1.818 1.603", "Si -1.544 -2.149 -1.485", "Si 1.543 -2.149 -1.485", "Si 0.000 0.029 -3.070", "Si -1.546 2.225 -1.470", "Si 1.545 2.225 -1.470", "Si 3.092 0.029 -0.019", "Si -3.093 0.029 -0.019", "C 0.000 -0.374 3.256", "Si 0.000 2.904 1.728", "C -1.544 -2.555 1.599", "C 1.543 -2.556 1.599"], "at_the_reference": ["Ge 0.000 0.000 0.000", "C 1.596 -1.129 0.000", "C -1.596 -1.129 0.000", "C 0.000 1.129 -1.603", "C 0.000 1.129 1.603", "Si 1.550 -2.188 -1.544", "Si 1.550 -2.188 1.544", "Si -1.550 -2.188 -1.544", "Si -1.550 -2.188 1.544", "Si 1.546 2.189 -1.549", "Si 1.546 2.189 1.549", "Si 3.095 -0.003 0.000", "Si -3.095 -0.003 0.000", "Si -1.545 2.189 -1.549", "Si -1.546 2.189 1.549", "Si 0.000 0.001 -3.107", "Si 0.000 0.001 3.107"]}, "notes_on_the_results": {"doubts": ["The two farthest sites differ by 0.028 eV, or 8% of the largest energy near the fault, so the reference is that uncertain."]}, "run_times": ["r²SCAN relaxation of the perfect crystal, in the DFT code (2 atoms): 8 s on 8 vCPUs (AMD EPYC).", "a search of a boundary's structures on the learned potential PET-MAD (44 atoms): 53 s on 16 vCPUs (Intel Xeon).", "r²SCAN relaxation of a fault, with single points of it and of the perfect crystal, in the DFT code (44 atoms): 201 s on 16 vCPUs (AMD EPYC).", "a search of a guest's sites and forms on the learned potential PET-MAD (352 atoms): 273 s on 16 vCPUs (AMD EPYC).", "r²SCAN runs of the wide cell without a guest, in the DFT code, 2 runs (352 atoms): 61 to 88 s each on 16 vCPUs (AMD EPYC, Intel Xeon).", "r²SCAN relaxation and single point of a guest at one site, in the DFT code, 6 runs (352 atoms): 289 to 618 s each on 16 vCPUs (AMD EPYC, Intel Xeon).", "HSE06 single points on r²SCAN's structures, in the DFT code (352 atoms): 2,280 s on 32 vCPUs (AMD EPYC 9755).", "PBEsol search for the perfect crystal's volume, in the DFT code (2 atoms): 3 s on 8 vCPUs (AMD EPYC).", "PBEsol single points on r²SCAN's structures, in the DFT code, 3 runs (352 atoms): 211 to 337 s each on 16 vCPUs (AMD EPYC, AMD EPYC 9755, Intel Xeon)."]}